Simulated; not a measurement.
{"series": "Adsorption of the compounds MCl4 on a free monolayer of h-BN, beyond DFT", "what_changes": "the central atom M", "about": "These values are gathered from the members' own records, and the series may have further members that aren't given here. A pair of members is compared in the methods that have both. The methods disagree on it if two put it in opposite orders, each by more than any stated margin, and it's otherwise too close to tell if one is within that margin. Signs are counted likewise. A percentage is null where the mean size is within the margin. Agreement between methods doesn't show that they're right.", "quantities": [{"quantity": "adsorption energy, in eV", "methods_and_checks": ["Plane-wave PAW DFT, with one adsorbate in a periodic slab's cell. A learned potential proposed the poses, r²SCAN+rVV10 relaxed the best, and the other functionals took its lowest structure, which they relaxed again on metals and left as it was elsewhere, so another form may be lower in them. Each value is for the lowest structure found in which the adsorbate stays whole, counted from the clean slab and the free adsorbate, and is negative for binding. A member that reacted in every start, or in effect in its lowest structure, is missing. Reactions weren't searched for and no barrier was calculated, so a member with no remark on a lower product may be only metastable too. Members can also differ in their cell, as each one's coverage shows, and unlike surfaces in their slab's thickness and in how fully they're ended. The methods beyond DFT are single points on r²SCAN+rVV10's structures. The RPA takes the whole slab and PBEsol's orbitals, and rSE adds renormalised single excitations. A CCSD(T)-corrected value is RPA+rSE's on the slab, or failing that r²SCAN+rVV10's, plus CCSD(T)'s difference from it on a capped cluster."], "members": [{"member": "SiCl4", "note": "0.7 per nm²; no bond to the surface; in r²SCAN+rVV10 its class is unchecked against measurements; in CCSD(T) its class is unchecked against measurements", "CCSD(T)-corrected": -0.34, "RPA+rSE": -0.34, "RPA": -0.29, "r²SCAN+rVV10": -0.36, "rev-vdW-DF2": -0.35, "RPBE-D3": -0.34, "HSE06-D3": -0.44, "ωB97M-V": -0.43}, {"member": "TiCl4", "note": "0.7 per nm²; no bond to the surface; in r²SCAN+rVV10 its class is unchecked against measurements; in CCSD(T) its class is unchecked against measurements", "CCSD(T)-corrected": -0.38, "RPA+rSE": -0.4, "RPA": -0.33, "r²SCAN+rVV10": -0.39, "rev-vdW-DF2": -0.36, "RPBE-D3": -0.38, "HSE06-D3": -0.49, "ωB97M-V": -0.45}, {"member": "HfCl4", "note": "0.7 per nm²; no bond to the surface; in r²SCAN+rVV10 its class is unchecked against measurements; in CCSD(T) its class is unchecked against measurements", "CCSD(T)-corrected": -0.39, "RPA+rSE": -0.4, "RPA": -0.34, "r²SCAN+rVV10": -0.41, "rev-vdW-DF2": -0.38, "RPBE-D3": -0.39, "HSE06-D3": -0.52, "ωB97M-V": -0.48}], "agreement": {"margin": 0.05, "all methods": {"on_each_member's_sign": {"agree": 3, "disagree": 0}, "on_each_pair's_order": {"agree": 0, "disagree": 0, "too_close_to_tell": 3}}, "RPA+rSE against CCSD(T)-corrected": {"on_each_member's_sign": {"agree": 3, "disagree": 0}, "on_each_pair's_order": {"agree": 0, "disagree": 0, "too_close_to_tell": 3}, "mean_difference": -0.01, "mean_absolute_difference_as_percent_of_the_mean_size": 2.7, "mean_absolute_difference_in_changes_between_members_as_percent_of_their_mean_size": null}, "RPA against CCSD(T)-corrected": {"on_each_member's_sign": {"agree": 3, "disagree": 0}, "on_each_pair's_order": {"agree": 0, "disagree": 0, "too_close_to_tell": 3}, "mean_difference": 0.05, "mean_absolute_difference_as_percent_of_the_mean_size": 13.5, "mean_absolute_difference_in_changes_between_members_as_percent_of_their_mean_size": null}, "r²SCAN+rVV10 against CCSD(T)-corrected": {"on_each_member's_sign": {"agree": 3, "disagree": 0}, "on_each_pair's_order": {"agree": 0, "disagree": 0, "too_close_to_tell": 3}, "mean_difference": -0.0167, "mean_absolute_difference_as_percent_of_the_mean_size": 4.5, "mean_absolute_difference_in_changes_between_members_as_percent_of_their_mean_size": null}, "rev-vdW-DF2 against CCSD(T)-corrected": {"on_each_member's_sign": {"agree": 3, "disagree": 0}, "on_each_pair's_order": {"agree": 0, "disagree": 0, "too_close_to_tell": 3}, "mean_difference": 0.00667, "mean_absolute_difference_as_percent_of_the_mean_size": 3.6, "mean_absolute_difference_in_changes_between_members_as_percent_of_their_mean_size": null}, "RPBE-D3 against CCSD(T)-corrected": {"on_each_member's_sign": {"agree": 3, "disagree": 0}, "on_each_pair's_order": {"agree": 0, "disagree": 0, "too_close_to_tell": 3}, "mean_difference": 0.0, "mean_absolute_difference_as_percent_of_the_mean_size": 0.0, "mean_absolute_difference_in_changes_between_members_as_percent_of_their_mean_size": null}, "HSE06-D3 against CCSD(T)-corrected": {"on_each_member's_sign": {"agree": 3, "disagree": 0}, "on_each_pair's_order": {"agree": 0, "disagree": 0, "too_close_to_tell": 3}, "mean_difference": -0.113, "mean_absolute_difference_as_percent_of_the_mean_size": 30.6, "mean_absolute_difference_in_changes_between_members_as_percent_of_their_mean_size": null}, "ωB97M-V against CCSD(T)-corrected": {"on_each_member's_sign": {"agree": 3, "disagree": 0}, "on_each_pair's_order": {"agree": 0, "disagree": 0, "too_close_to_tell": 3}, "mean_difference": -0.0833, "mean_absolute_difference_as_percent_of_the_mean_size": 22.5, "mean_absolute_difference_in_changes_between_members_as_percent_of_their_mean_size": null}}}]}